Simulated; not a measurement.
{"material": "P6/mmm SrAg₅(10-10) on P2₁/c ZrO₂(110)", "family": "metals on semiconductors and insulators", "design": {"substrate": "ZrO2", "film": "SrAg5", "fit": 1}, "method": "One abrupt interface between two stoichiometric slabs in vacuum, at 0 K, with the film strained to the substrate. Indices are on the axes of each space group's standard setting. Each crystal was relaxed beforehand in r²SCAN+rVV10 in VASP. The learned potential PET-MAD ranked its faces and endings, and with D3 chose the arrangement, and but for magnetic metals and some other magnets set the film's thinning and inner displacements and each slab's far face, which DFT holds as they are. r²SCAN+rVV10 in our DFT code (PAW, 480 eV, dipole correction) relaxed up to 6 Å on each side of the interface, and the same atoms of each slab alone, for up to three pairs of endings. The values are those of the pair with the highest work of separation less the cost of its two cuts, which is the potential's less what the bare slabs gain in DFT. Band edges are those of the unstrained bulk crystals in HSE06, plus any spin–orbit shift from r²SCAN in VASP, lined up by the atoms' potentials in each slab's middle, and followed to the interface along any field there.", "check_against_measurements": {"summary": "The barriers were compared with published measurements on 249 pairs, whatever face was measured and with a pair's two barriers related by its measured gap, and were 0.45 eV off for electrons and 0.53 for holes (root mean square), with the largest misses on wide gaps. Their differences between two substrates under one metal beat predicting none, though for electrons only narrowly without the gaps of over 5 eV, but those between two metals on one substrate didn't: they were 0.44 eV off against 0.38, though 70% of those measured at 0.2 eV or more had the right sign. The works were compared with those of 62 pairs, mostly from liquid drops on ceramics or glass and then raised by 28% (the median by which the solid metals' calculated surface energies exceed their liquids' measured surface tensions), and were 0.76 J/m² too high on average, most of all on nitrides, SiC and diamond, and their differences were worse than predicting none (1.04 against 0.54 J/m²). The dipole is unchecked. Where two metals' barriers were calculated to differ by 0.65 eV or more, the measured difference was typically a third of that, so a ranking of metals is the calculation's, and may not hold in real contacts. The 25 electron barriers that were calculated at 0.6 eV or less, with 1.5 eV or more for holes, were 0.5 eV too low on average. About a fifth of the library was added after this comparison: most of its magnets, ordered alloys and semimetals, every crystal of over 24 atoms, and those with Pr, Nd or a noble gas. Eleven electron barriers with those metals, seven of them Cr's, were then 0.77 eV off, or 0.43 without Cr on BN, which was 2.2 eV too low. Three more were stopped unfinished.", "properties": {"electron barrier": {"bar": "missed, with an error in a change of substrate of 0.63 eV, against a bar of 0.40 and 1.31 for predicting no change", "least_change_taken_as_resolved": "0.65 eV"}, "hole barrier": {"bar": "missed, with an error in a change of substrate of 0.80 eV, against a bar of 0.40 and 1.71 for predicting no change", "least_change_taken_as_resolved": "0.8 eV"}}, "failed": {"a barrier's change between two metals on one substrate": "an error of 0.44 eV, against a bar of 0.40 and 0.38 for predicting no change", "work of separation": "an error in a change of 1.04 J/m², against a bar of 0.45 and 0.54 for predicting no change"}}, "known_limit": "Against measurements of liquid metals on crystals with a gap, this method's works of separation did worse than predicting no change. They are those of ideal, clean faces, and can be many times the measured ones, above all on diamond, SiC and nitrides.", "warnings": ["Nothing tests how far the two crystals would react in time, or whether this interface could be grown. Other faces, endings or oxygen contents can give very different values."], "caution": "Some of these results are doubtful; see the notes after them.", "substrate": {"formula": "ZrO2", "space_group": "P2_1/c", "lattice_lengths_A": [5.141, 5.22, 5.318], "face": "(110)", "cells_in_the_ending": 1, "outer_planes_before_relaxing": "ZrO₃, Zr at 0.5 Å, O at 0.8 Å, O at 1.5 Å", "on_the_relaxed_bare_face": "each element's outermost atom lies at a depth of 0.0 Å for O and 0.4 Å for Zr", "hse06_gap_eV": 5.2, "r2scan_rvv10_gap_without_spin_orbit_coupling_eV": 4.13, "spin_orbit_coupling_included": true, "bare_ionisation_energy_eV": 6.92, "bare_electron_affinity_eV": 1.72}, "film": {"formula": "SrAg5", "space_group": "P6/mmm", "lattice_lengths_A": [5.697, 5.697, 4.548], "face": "(10-10)", "cells_in_the_ending": 1, "outer_planes_before_relaxing": "SrAg, Ag at 1.6 Å, Ag₂ at 2.5 Å", "on_the_relaxed_bare_face": "each element's outermost atom lies at a depth of 0.0 Å for Ag and 0.0 Å for Sr", "note": "The lattice lengths are the unstrained crystal's, and the bare levels the strained film's.", "bare_work_function_eV": 3.12}, "fit": "3 cells of SrAg₅(10-10) on 2 of ZrO₂(110), with [1-213] along [1-10], in 77.4 Å² and 174 atoms; the film is strained by +0.5% and −0.9% in the plane and +0.4% along its normal", "values": {"electron_barrier_eV": 1.02, "hole_barrier_eV": 4.18, "work_of_separation_J_per_m2": 1.29, "shortest_distance_across_A": 2.34, "interface_dipole_eV": 0.39}, "standard_errors": {}, "definitions": {"electron_barrier_eV": "The substrate's conduction edge less the Fermi level.", "hole_barrier_eV": "The Fermi level less the substrate's valence edge.", "work_of_separation_J_per_m2": "The energy to part the interface into two relaxed slabs, with the film still strained.", "shortest_distance_across_A": "The shortest distance between an atom of the substrate and one of the film.", "interface_dipole_eV": "How far joining raises the film's levels against the substrate's, from where a common vacuum level puts them."}, "search": ["the learned potential PET-MAD, with D3's dispersion, relaxed 32 placings of 2 pairs of endings, and has a work of separation of 1.22 J/m² for this one", "ZrO₂ ends, before relaxing and in one cell of its face, in ZrO₃, Zr at 0.5 Å, O at 0.8 Å, O at 1.5 Å", "SrAg₅ ends, before relaxing and in one cell of its face, in SrAg, Ag at 1.6 Å, Ag₂ at 2.5 Å"], "other_endings": ["in the same DFT with SrAg₅ ending in Ag, Ag₂ at 0.8 Å, Ag at 1.6 Å, which ranks 0.47 J/m² behind: electron barrier 1.81 eV, hole barrier 3.39 eV, dipole +0.65 eV and work of separation 0.82 J/m², with a bare work function of 4.18 eV for SrAg₅ and Ag–O nearest across (its joined cell's furthest atom, of Ag, moved 0.41 Å)"], "bonding": "shortest distance across 2.34 Å (Sr–O, the film's atom first); contacts within 1.17 times their covalent radii and 0.7 Å of both atoms' shortest: Sr–O 7.7 per nm² at 2.34–3.00 Å, Ag–Zr 5.2 per nm² at 2.85–3.64 Å", "structure": {"cell_A": [[-0.831, 7.28, 0.0], [-10.636, 0.0, 0.0], [0.0, 0.0, 46.08]], "symbols": "O O O Zr Zr O O Zr Zr O O O O O O Zr Zr O O Zr Zr O O O O O O Zr Zr O O Zr Zr O O O O O O Zr Zr O O Zr Zr O O O O O O Zr Zr O O Zr Zr O O O O O O Zr Zr O O Zr Zr O O O O O O Zr Zr O O Zr Zr O O O O O O Zr Zr O O Zr Zr O O O O O O Zr Zr O O Zr Zr O O O O O O Zr Zr O O Zr Zr O O O Ag Ag Ag Ag Sr Ag Ag Ag Ag Ag Sr Ag Ag Ag Ag Ag Sr Ag Ag Ag Ag Ag Sr Ag Ag Ag Ag Ag Sr Ag Ag Ag Ag Ag Sr Ag Ag Ag Ag Ag Sr Ag Ag Ag Ag Ag Sr Ag Ag Ag Ag Ag Sr Ag", "substrate_atoms": 120, "positions_from_the_learned_potential_A": [[-2.54, 4.17, 7.1], [-5.06, 4.27, 7.15], [-2.24, 7.17, 7.23], [-3.88, 2.59, 7.47], [-3.78, 5.93, 7.6], [-4.01, 0.49, 7.43], [-10.88, 2.27, 8.59], [-1.21, 4.09, 8.73], [-0.38, 0.22, 8.88], [-2.88, 2.71, 9.12], [-5.26, 5.82, 9.19], [-2.62, 5.72, 9.3], [-1.58, 0.65, 10.65], [-4.23, 0.74, 10.73], [-1.22, 3.64, 10.82], [-3.87, 6.25, 10.96], [-2.95, 2.4, 11.17], [-3.88, 4.22, 11.41], [-5.62, 5.97, 12.14], [-0.36, 0.51, 12.45], [-5.62, 3.96, 12.64], [-2.96, 6.59, 12.74], [-4.39, 2.19, 12.85], [-1.73, 2.24, 12.91], [-1.59, 4.42, 14.3], [-4.25, 4.47, 14.35], [-0.36, 0.07, 14.46], [-3.02, 2.69, 14.57], [-2.96, 6.15, 14.76], [-3.02, 0.69, 15.07], [-4.79, 2.43, 15.77], [-5.68, 4.26, 16.08], [-4.79, 0.43, 16.28], [-2.13, 3.06, 16.38], [-4.39, 5.93, 16.49], [-1.73, 5.98, 16.54], [-0.76, 0.88, 17.94], [-3.42, 0.94, 17.99], [-5.68, 3.81, 18.1], [-3.02, 6.44, 18.21], [-2.13, 2.61, 18.4], [-3.02, 4.44, 18.71], [-4.76, 6.19, 19.46], [-4.84, 0.73, 19.68], [-4.75, 4.15, 19.85], [-2.12, 6.79, 20.04], [-3.54, 2.38, 20.16], [-0.91, 2.46, 20.22], [-0.72, 4.63, 21.57], [-3.38, 4.62, 21.58], [-4.89, 0.41, 21.75], [-2.11, 2.96, 21.97], [-2.09, 6.35, 22.04], [-2.12, 0.93, 22.43], [-3.84, 2.7, 23.26], [-4.92, 4.46, 23.16], [-3.84, 0.57, 23.46], [-1.21, 3.49, 23.86], [-3.57, 6.03, 23.66], [-0.8, 6.17, 23.72], [-7.86, 4.17, 7.1], [-10.38, 4.27, 7.15], [-7.55, 7.17, 7.23], [-9.2, 2.59, 7.47], [-9.1, 5.93, 7.6], [-9.33, 0.49, 7.43], [-5.56, 2.27, 8.59], [-6.53, 4.09, 8.73], [-5.7, 0.22, 8.88], [-8.2, 2.71, 9.12], [-10.58, 5.82, 9.19], [-7.94, 5.72, 9.3], [-6.9, 0.65, 10.65], [-9.55, 0.74, 10.73], [-6.54, 3.64, 10.82], [-9.19, 6.25, 10.96], [-8.27, 2.4, 11.17], [-9.2, 4.22, 11.41], [-10.94, 5.97, 12.14], [-5.68, 0.51, 12.45], [-10.94, 3.96, 12.64], [-8.28, 6.59, 12.74], [-9.71, 2.19, 12.85], [-7.05, 2.24, 12.91], [-6.91, 4.42, 14.3], [-9.57, 4.47, 14.35], [-5.68, 0.07, 14.46], [-8.34, 2.69, 14.57], [-8.28, 6.15, 14.76], [-8.34, 0.69, 15.07], [-10.11, 2.43, 15.77], [-11.0, 4.26, 16.08], [-10.11, 0.43, 16.28], [-7.45, 3.06, 16.38], [-9.71, 5.93, 16.49], [-7.05, 5.98, 16.54], [-6.08, 0.88, 17.94], [-8.74, 0.94, 17.99], [-10.99, 3.81, 18.1], [-8.34, 6.44, 18.21], [-7.45, 2.61, 18.4], [-8.34, 4.44, 18.71], [-10.09, 6.18, 19.46], [-10.17, 0.73, 19.67], [-10.1, 4.15, 19.86], [-7.44, 6.81, 20.05], [-8.88, 2.38, 20.16], [-6.22, 2.46, 20.21], [-6.06, 4.69, 21.49], [-8.72, 4.6, 21.65], [-10.21, 0.36, 21.72], [-7.47, 2.92, 21.86], [-7.4, 6.39, 22.06], [-7.52, 0.93, 22.36], [-9.29, 2.63, 23.49], [-10.12, 4.54, 23.27], [-9.23, 0.53, 23.44], [-6.54, 3.34, 23.6], [-8.81, 6.14, 23.69], [-6.09, 6.23, 23.77], [-10.32, 2.51, 38.98], [-0.87, 4.91, 38.23], [-9.14, 0.12, 38.23], [-8.82, 4.94, 37.61], [-10.31, 2.51, 35.85], [-10.73, 6.15, 35.85], [-8.82, 4.94, 34.23], [-9.15, 0.08, 33.4], [-0.84, 4.94, 33.4], [-6.49, 0.08, 32.57], [-8.82, 4.94, 30.92], [-1.59, 3.72, 30.92], [-10.32, 2.5, 29.27], [-0.86, 4.92, 28.45], [-10.0, 7.23, 28.74], [-8.92, 4.73, 27.55], [-10.63, 2.47, 25.95], [-10.43, 6.72, 26.19], [-3.51, 4.94, 38.98], [-3.86, 0.05, 38.23], [-2.32, 2.55, 38.23], [-1.18, 0.09, 37.61], [-3.5, 4.94, 35.85], [-3.09, 1.3, 35.85], [-1.18, 0.08, 34.23], [-2.34, 2.51, 33.4], [-3.83, 0.08, 33.4], [-10.32, 2.51, 32.57], [-1.18, 0.08, 30.92], [-5.41, 6.15, 30.92], [-3.55, 4.96, 29.12], [-3.88, 0.14, 28.57], [-2.39, 2.56, 28.46], [-1.18, 0.11, 27.82], [-2.4, 5.15, 25.53], [-3.19, 1.13, 26.14], [-6.5, 0.09, 38.98], [-7.68, 2.48, 38.23], [-6.14, 4.98, 38.23], [-5.0, 2.52, 37.61], [-6.49, 0.09, 35.85], [-6.91, 3.73, 35.85], [-5.0, 2.51, 34.23], [-6.16, 4.94, 33.4], [-7.66, 2.51, 33.4], [-3.5, 4.94, 32.57], [-5.0, 2.51, 30.92], [-8.4, 1.3, 30.92], [-6.5, 0.04, 29.27], [-7.66, 2.4, 28.4], [-6.24, 4.9, 28.38], [-5.01, 2.61, 27.47], [-7.26, 6.87, 25.83], [-7.15, 3.39, 25.86]], "relaxed_positions_A": [[-2.54, 4.17, 7.1], [-5.06, 4.27, 7.15], [-2.24, 7.17, 7.23], [-3.88, 2.59, 7.47], [-3.78, 5.93, 7.6], [-4.01, 0.49, 7.43], [-10.88, 2.27, 8.59], [-1.21, 4.09, 8.73], [-0.38, 0.22, 8.88], [-2.88, 2.71, 9.12], [-5.26, 5.82, 9.19], [-2.62, 5.72, 9.3], [-1.58, 0.65, 10.65], [-4.23, 0.74, 10.73], [-1.22, 3.64, 10.82], [-3.87, 6.25, 10.96], [-2.95, 2.4, 11.17], [-3.88, 4.22, 11.41], [-5.62, 5.97, 12.14], [-0.36, 0.51, 12.45], [-5.62, 3.96, 12.64], [-2.96, 6.59, 12.74], [-4.39, 2.19, 12.85], [-1.73, 2.24, 12.91], [-1.59, 4.42, 14.3], [-4.25, 4.47, 14.35], [-0.36, 0.07, 14.46], [-3.02, 2.69, 14.57], [-2.96, 6.15, 14.76], [-3.02, 0.69, 15.07], [-4.79, 2.43, 15.77], [-5.68, 4.26, 16.08], [-4.79, 0.43, 16.28], [-2.13, 3.06, 16.38], [-4.39, 5.93, 16.49], [-1.73, 5.98, 16.54], [-0.76, 0.88, 17.94], [-3.42, 0.94, 17.99], [-5.68, 3.81, 18.1], [-3.02, 6.44, 18.21], [-2.13, 2.61, 18.4], [-3.02, 4.44, 18.71], [-4.79, 6.17, 19.4], [-4.84, 0.72, 19.7], [-4.75, 4.15, 19.87], [-2.15, 6.81, 20.04], [-3.53, 2.37, 20.14], [-0.9, 2.46, 20.21], [-0.72, 4.61, 21.59], [-3.37, 4.63, 21.59], [-4.85, 0.34, 21.72], [-2.11, 2.93, 21.97], [-2.06, 6.33, 22.05], [-2.06, 0.92, 22.51], [-3.88, 2.64, 23.17], [-4.88, 4.43, 23.18], [-3.87, 0.53, 23.47], [-1.27, 3.47, 23.83], [-3.53, 6.03, 23.71], [-0.75, 6.23, 23.73], [-7.86, 4.17, 7.1], [-10.38, 4.27, 7.15], [-7.55, 7.17, 7.23], [-9.2, 2.59, 7.47], [-9.1, 5.93, 7.6], [-9.33, 0.49, 7.43], [-5.56, 2.27, 8.59], [-6.53, 4.09, 8.73], [-5.7, 0.22, 8.88], [-8.2, 2.71, 9.12], [-10.58, 5.82, 9.19], [-7.94, 5.72, 9.3], [-6.9, 0.65, 10.65], [-9.55, 0.74, 10.73], [-6.54, 3.64, 10.82], [-9.19, 6.25, 10.96], [-8.27, 2.4, 11.17], [-9.2, 4.22, 11.41], [-10.94, 5.97, 12.14], [-5.68, 0.51, 12.45], [-10.94, 3.96, 12.64], [-8.28, 6.59, 12.74], [-9.71, 2.19, 12.85], [-7.05, 2.24, 12.91], [-6.91, 4.42, 14.3], [-9.57, 4.47, 14.35], [-5.68, 0.07, 14.46], [-8.34, 2.69, 14.57], [-8.28, 6.15, 14.76], [-8.34, 0.69, 15.07], [-10.11, 2.43, 15.77], [-11.0, 4.26, 16.08], [-10.11, 0.43, 16.28], [-7.45, 3.06, 16.38], [-9.71, 5.93, 16.49], [-7.05, 5.98, 16.54], [-6.08, 0.88, 17.94], [-8.74, 0.94, 17.99], [-10.99, 3.81, 18.1], [-8.34, 6.44, 18.21], [-7.45, 2.61, 18.4], [-8.34, 4.44, 18.71], [-10.12, 6.17, 19.4], [-10.16, 0.73, 19.71], [-10.09, 4.16, 19.91], [-7.46, 6.81, 20.03], [-8.87, 2.39, 20.11], [-6.21, 2.45, 20.19], [-6.03, 4.68, 21.48], [-8.71, 4.67, 21.63], [-10.13, 0.3, 21.7], [-7.47, 2.92, 21.89], [-7.4, 6.35, 22.06], [-7.45, 0.91, 22.4], [-9.29, 2.6, 23.06], [-10.1, 4.47, 23.35], [-9.18, 0.56, 23.48], [-6.57, 3.42, 23.61], [-8.81, 6.11, 23.73], [-6.08, 6.18, 23.74], [-11.81, 2.36, 39.06], [-2.36, 4.75, 38.31], [-10.63, -0.03, 38.31], [-10.32, 4.79, 37.69], [-11.81, 2.36, 35.93], [-12.22, 6.0, 35.93], [-10.31, 4.78, 34.3], [-10.64, -0.07, 33.48], [-2.33, 4.78, 33.48], [-7.99, -0.07, 32.65], [-10.31, 4.78, 31.0], [-3.08, 3.57, 31.0], [-11.85, 2.29, 29.36], [-2.2, 4.73, 28.6], [-11.57, 7.16, 28.63], [-10.17, 4.98, 27.51], [-11.86, 2.32, 26.03], [-9.94, 7.79, 26.5], [-5.0, 4.79, 39.06], [-5.35, -0.1, 38.31], [-3.81, 2.4, 38.31], [-2.67, -0.07, 37.69], [-4.99, 4.78, 35.93], [-4.58, 1.14, 35.93], [-2.67, -0.07, 34.3], [-3.83, 2.36, 33.48], [-5.33, -0.07, 33.48], [-11.81, 2.36, 32.65], [-2.67, -0.07, 31.0], [-6.91, 6.0, 31.0], [-4.92, 4.89, 29.23], [-5.35, 0.03, 28.66], [-3.91, 2.44, 28.57], [-2.73, -0.08, 27.91], [-2.05, 5.76, 25.61], [-4.39, 1.21, 26.18], [-7.99, -0.07, 39.06], [-9.17, 2.32, 38.31], [-7.64, 4.82, 38.31], [-6.49, 2.36, 37.69], [-7.98, -0.07, 35.93], [-8.4, 3.57, 35.93], [-6.49, 2.36, 34.3], [-7.65, 4.78, 33.48], [-9.15, 2.36, 33.48], [-4.99, 4.78, 32.65], [-6.49, 2.36, 31.0], [-9.9, 1.14, 31.0], [-8.02, -0.13, 29.16], [-9.18, 2.44, 28.68], [-7.61, 4.66, 28.69], [-6.62, 2.24, 27.53], [-7.37, 6.03, 25.77], [-8.79, 3.18, 25.96]], "largest_force_eV_per_A": 0.029}, "notes_on_the_results": {"warnings": ["The joined cell has rearranged, moving an atom of Sr in SrAg₅ by 3.1 Å, and another search could end elsewhere."]}, "run_times": ["structure search with the learned potential PET-MAD and D3 (174 atoms): 330 s on 16 vCPUs (Intel Xeon).", "r²SCAN+rVV10 potentials and edges of a bulk crystal in our DFT code (12 atoms): 6 s on 16 vCPUs (AMD EPYC).", "HSE06 band edges of a bulk crystal in our DFT code (12 atoms): 7 s on 16 vCPUs (AMD EPYC).", "r²SCAN+rVV10 relaxation of a slab in our DFT code, 6 runs (54 to 174 atoms): 42 to 1,890 s each on 16 vCPUs (AMD EPYC, Intel Xeon).", "r²SCAN+rVV10 single point of a slab in our DFT code, 2 runs (174 atoms): 365 to 403 s each on 60 vCPUs (Intel Xeon).", "r²SCAN+rVV10 single point of a slab in our DFT code, 3 runs (54 to 120 atoms): 83 to 130 s each on 16 vCPUs (AMD EPYC)."]}